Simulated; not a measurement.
{"material": "Pmc2₁ AlGaN₂(010) [wurtzite (10-10)] on Fm-3m BaS(100)", "family": "junctions of semiconductors and insulators", "design": {"substrate": "BaS", "film": "AlGaN2", "fit": 1}, "method": "One abrupt interface between two stoichiometric slabs in vacuum, at 0 K, with the film strained to the substrate. Indices are on the axes of each space group's standard setting. Each crystal was relaxed beforehand in r²SCAN+rVV10 in VASP. The learned potential PET-MAD ranked its faces and endings, and with D3 chose the arrangement, and but for magnetic metals and some other magnets set the film's thinning and inner displacements and each slab's far face, which DFT holds as they are. r²SCAN+rVV10 in our DFT code (PAW, 480 eV, dipole correction) relaxed up to 6 Å on each side of the interface, and the same atoms of each slab alone, for up to three pairs of endings. The values are those of the pair with the highest work of separation less the cost of its two cuts, which is the potential's less what the bare slabs gain in DFT. Band edges are those of the unstrained bulk crystals in HSE06, plus any spin–orbit shift from r²SCAN in VASP, lined up by the atoms' potentials in each slab's middle, and followed to the interface along any field there.", "check_against_measurements": {"summary": "The valence offsets were compared with published measurements on 103 pairs, whatever face was measured, and the conduction offsets on 40, many of them derived from measured gaps. They were 0.91 and 0.93 eV off (root mean square). Half of the valence offsets were within 0.38 eV, but 19 missed by over 1 eV, and the worst by 3.9 eV. Sorted afterwards, those with a face that is said to be made neutral by a partly filled plane, or with a warning of a field, did no better than predicting no change, and those with a gap of over 6 eV were about 1.2 eV off. The work and the dipole are unchecked. About a fifth of the library was added after this comparison: most of its magnets, ordered alloys and semimetals, every crystal of over 24 atoms, and those with Pr, Nd or a noble gas.", "properties": {"valence offset": {"bar": "missed, with a mean error in a change of 0.92 eV, against a bar of 0.35 and 1.76 for predicting no change", "least_change_taken_as_resolved": "0.95 eV"}, "conduction offset": {"bar": "missed, with a mean error in a change of 0.70 eV, against a bar of 0.35 and 1.42 for predicting no change", "least_change_taken_as_resolved": "0.95 eV"}}}, "known_limit": "Our DFT code often warns that a k-mesh, which is shifted off Γ, lacks the crystal's symmetry. For 107 bulk crystals with that warning, the HSE06 gaps were within 0.1 eV of VASP's. Its effect on the slabs is untested.", "warnings": ["Under this face, AlGaN₂'s ordered cell has planes with unlike shares of Ga and Al, where a random alloy's are alike. So its bare levels and the values belong to this ordering and ending, and needn't be the alloy's.", "AlGaN₂ is a small ordered cell, which stands for a crystal whose mixed atoms are usually disordered. Its gap and band edges may differ from a random one's by a few tenths of an eV.", "Nothing tests how far the two crystals would react in time, or whether this interface could be grown. Other faces, endings or oxygen contents can give very different values."], "substrate": {"formula": "BaS", "space_group": "Fm-3m", "lattice_lengths_A": [6.388, 6.388, 6.388], "face": "(100)", "cells_in_the_ending": 1, "outer_planes_before_relaxing": "BaS, BaS at 3.2 Å", "on_the_relaxed_bare_face": "each element's outermost atom lies at a depth of 0.0 Å for Ba and 0.0 Å for S", "hse06_gap_eV": 3.07, "r2scan_rvv10_gap_without_spin_orbit_coupling_eV": 2.5, "spin_orbit_coupling_included": true, "bare_ionisation_energy_eV": 4.92, "bare_electron_affinity_eV": 1.86}, "film": {"formula": "AlGaN2", "space_group": "Pmc2_1", "lattice_lengths_A": [3.141, 5.435, 5.088], "face": "(010)", "cells_in_the_ending": 1, "outer_planes_before_relaxing": "GaN, AlN at 0.9 Å, AlN at 2.7 Å", "on_the_relaxed_bare_face": "each element's outermost atom lies at a depth of 0.0 Å for N, 0.2 Å for Ga and 0.7 Å for Al", "note": "The lattice lengths are the unstrained crystal's, and the bare levels the strained film's.", "hse06_gap_eV": 4.39, "r2scan_rvv10_gap_without_spin_orbit_coupling_eV": 3.55, "spin_orbit_coupling_included": true, "bare_ionisation_energy_eV": 6.9, "bare_electron_affinity_eV": 2.51}, "fit": "6 cells of AlGaN₂(010) on 5 of BaS(100), with [100] along [001], in 102.0 Å² and 252 atoms; the film is strained by +4.6% and +1.7% in the plane and −1.5% along its normal", "values": {"valence_offset_eV": -0.42, "conduction_offset_eV": 0.9, "work_of_separation_J_per_m2": 0.71, "shortest_distance_across_A": 2.43, "interface_dipole_eV": 1.55, "alignment": "straddling (type I), with the lower conduction edge in BaS and the higher valence edge in BaS"}, "standard_errors": {}, "definitions": {"valence_offset_eV": "The film's valence edge less the substrate's.", "conduction_offset_eV": "The film's conduction edge less the substrate's.", "work_of_separation_J_per_m2": "The energy to part the interface into two relaxed slabs, with the film still strained.", "shortest_distance_across_A": "The shortest distance between an atom of the substrate and one of the film.", "interface_dipole_eV": "How far joining raises the film's levels against the substrate's, from where a common vacuum level puts them."}, "search": ["the learned potential PET-MAD, with D3's dispersion, relaxed 32 placings, and has a work of separation of 0.75 J/m² for this one", "BaS ends, before relaxing and in one cell of its face, in BaS, BaS at 3.2 Å", "AlGaN₂ ends, before relaxing and in one cell of its face, in GaN, AlN at 0.9 Å, AlN at 2.7 Å", "AlGaN₂'s indices are on its ordered cell's axes, and its (010) is the (10-10) face of its parent wurtzite"], "other_endings": [], "bonding": "shortest distance across 2.43 Å (Ga–S, the film's atom first); contacts within 1.17 times their covalent radii and 0.7 Å of both atoms' shortest: Ga–S 2.9 per nm² at 2.43–2.54 Å, N–Ba 3.9 per nm² at 2.76–3.11 Å, Ga–Ba 2.9 per nm² at 3.26–3.32 Å", "structure": {"cell_A": [[4.517, 4.517, 0.0], [-13.551, 9.034, 0.0], [0.0, 0.0, 51.2]], "symbols": "Ba S Ba S Ba S Ba S Ba S Ba S Ba S Ba S Ba S Ba S Ba S Ba S Ba S Ba S Ba S Ba S Ba S Ba S Ba S Ba S Ba S Ba S Ba S Ba S Ba S Ba S Ba S Ba S Ba S Ba S Ga N Al N N Al N Ga Ga N Al N N Al N Ga Ga N Al N N Al N Ga Ga N Al N N Al N Ga Ga N Al N N Al N Ga Ga N Al N N Al N Ga Ga N Al N N Al N Ga Ga N Al N N Al N Ga Ga N Al N N Al N Ga Ga N Al N N Al N Ga Ga N Al N N Al N Ga Ga N Al N N Al N Ga Ga N Al N N Al N Ga Ga N Al N N Al N Ga Ga N Al N N Al N Ga Ga N Al N N Al N Ga Ga N Al N N Al N Ga Ga N Al N N Al N Ga Ga N Al N N Al N Ga Ga N Al N N Al N Ga Ga N Al N N Al N Ga Ga N Al N N Al N Ga Ga N Al N N Al N Ga Ga N Al N N Al N Ga", "substrate_atoms": 60, "positions_from_the_learned_potential_A": [[-6.77, 11.29, 6.55], [-9.03, 9.04, 6.56], [-9.03, 9.04, 9.69], [-6.77, 11.3, 9.68], [-6.78, 11.29, 12.9], [-9.03, 9.03, 12.9], [-9.03, 9.03, 16.09], [-6.78, 11.29, 16.09], [-6.82, 11.34, 19.33], [-8.95, 8.96, 19.31], [-8.98, 8.99, 22.48], [-6.95, 11.49, 22.61], [-2.26, 6.78, 6.55], [-4.51, 4.52, 6.56], [-4.51, 4.52, 9.69], [-2.26, 6.78, 9.68], [-2.26, 6.78, 12.9], [-4.52, 4.52, 12.9], [-4.52, 4.52, 16.09], [-2.26, 6.78, 16.09], [-2.29, 6.8, 19.25], [-4.5, 4.49, 19.2], [-4.46, 4.41, 22.47], [-2.29, 6.75, 22.18], [-6.77, 6.78, 6.55], [-4.51, 9.04, 6.56], [-4.51, 9.04, 9.69], [-6.77, 6.78, 9.68], [-6.78, 6.78, 12.9], [-4.52, 9.03, 12.9], [-4.52, 9.03, 16.09], [-6.78, 6.78, 16.09], [-6.72, 6.73, 19.36], [-4.58, 9.12, 19.44], [-4.59, 9.12, 22.72], [-6.56, 6.61, 22.86], [-11.29, 11.29, 6.55], [-13.55, 9.04, 6.56], [0.0, 0.0, 9.69], [2.26, 2.26, 9.68], [2.26, 2.26, 12.9], [0.0, 0.0, 12.9], [0.0, 0.0, 16.09], [2.26, 2.26, 16.09], [-11.27, 11.26, 19.28], [-0.04, 0.03, 19.24], [-0.09, 0.06, 22.59], [-11.2, 11.17, 22.26], [-2.26, 2.26, 6.55], [0.0, 4.52, 6.56], [0.0, 4.52, 9.69], [-2.26, 2.26, 9.68], [-2.26, 2.26, 12.9], [-0.0, 4.52, 12.9], [-0.0, 4.52, 16.09], [-2.26, 2.26, 16.09], [-2.25, 2.25, 19.27], [0.01, 4.51, 19.32], [0.01, 4.5, 22.41], [-2.26, 2.28, 22.74], [-5.24, 9.98, 44.48], [-3.96, 8.69, 44.65], [-4.64, 7.11, 43.96], [-3.25, 5.72, 43.89], [-5.12, 7.59, 42.12], [-6.49, 8.96, 42.06], [-2.06, 6.79, 41.27], [-3.5, 8.23, 41.24], [-5.37, 10.1, 39.41], [-3.93, 8.67, 39.37], [-4.61, 7.09, 38.54], [-3.23, 5.7, 38.51], [-5.12, 7.59, 36.78], [-6.49, 8.97, 36.75], [-2.05, 6.79, 35.91], [-3.48, 8.22, 35.87], [-5.37, 10.1, 34.06], [-3.93, 8.67, 34.02], [-4.61, 7.09, 33.18], [-3.23, 5.7, 33.15], [-5.12, 7.59, 31.42], [-6.49, 8.97, 31.4], [-2.05, 6.79, 30.56], [-3.48, 8.22, 30.52], [-5.37, 10.1, 28.7], [-3.94, 8.66, 28.65], [-4.63, 7.06, 27.87], [-3.25, 5.7, 27.83], [-5.14, 7.59, 26.04], [-6.51, 8.98, 26.02], [-2.05, 6.8, 25.4], [-3.33, 8.07, 25.61], [-1.48, 6.21, 44.48], [-0.2, 4.93, 44.65], [-0.87, 3.35, 43.96], [0.52, 1.96, 43.89], [-1.36, 3.83, 42.12], [-2.72, 5.2, 42.06], [1.7, 3.03, 41.27], [0.26, 4.47, 41.24], [-1.6, 6.34, 39.41], [-0.17, 4.91, 39.37], [-0.85, 3.32, 38.54], [0.53, 1.94, 38.51], [-1.35, 3.82, 36.78], [-2.73, 5.2, 36.75], [1.71, 3.02, 35.91], [0.28, 4.45, 35.87], [-1.6, 6.34, 34.06], [-0.17, 4.91, 34.02], [-0.85, 3.32, 33.18], [0.53, 1.94, 33.15], [-1.35, 3.82, 31.42], [-2.73, 5.2, 31.4], [1.71, 3.02, 30.56], [0.28, 4.45, 30.52], [-1.62, 6.35, 28.69], [-0.17, 4.9, 28.63], [-0.87, 3.29, 27.86], [0.52, 1.93, 27.81], [-1.41, 3.81, 26.03], [-2.79, 5.21, 26.0], [1.66, 3.09, 25.35], [0.38, 4.36, 25.65], [2.28, 2.45, 44.48], [-9.98, 10.2, 44.65], [-10.66, 8.62, 43.96], [-9.27, 7.23, 43.89], [-11.14, 9.1, 42.12], [1.04, 1.44, 42.06], [-8.08, 8.3, 41.27], [-9.52, 9.74, 41.24], [2.16, 2.57, 39.41], [-9.96, 10.18, 39.37], [-10.63, 8.59, 38.54], [-9.26, 7.21, 38.51], [-11.14, 9.09, 36.78], [1.04, 1.44, 36.75], [-8.07, 8.29, 35.91], [-9.51, 9.72, 35.87], [2.16, 2.57, 34.06], [-9.96, 10.18, 34.02], [-10.63, 8.59, 33.18], [-9.26, 7.21, 33.15], [-11.14, 9.09, 31.42], [1.04, 1.44, 31.4], [-8.07, 8.29, 30.56], [-9.51, 9.72, 30.52], [2.15, 2.59, 28.7], [-9.96, 10.17, 28.62], [-10.66, 8.56, 27.85], [-9.26, 7.22, 27.82], [-11.18, 9.05, 26.0], [1.0, 1.45, 25.99], [-8.14, 8.36, 25.27], [-9.43, 9.65, 25.61], [-7.5, 7.72, 44.48], [-6.22, 6.44, 44.65], [-6.89, 4.85, 43.96], [-0.99, 7.98, 43.89], [-7.38, 5.34, 42.12], [-8.75, 6.71, 42.06], [-4.32, 4.53, 41.27], [-5.76, 5.97, 41.24], [-7.62, 7.84, 39.41], [-6.19, 6.41, 39.37], [-6.87, 4.83, 38.54], [-0.98, 7.96, 38.51], [-7.37, 5.33, 36.78], [-8.75, 6.71, 36.75], [-4.31, 4.53, 35.91], [-5.74, 5.96, 35.87], [-7.62, 7.84, 34.06], [-6.19, 6.41, 34.02], [-6.87, 4.83, 33.18], [-0.98, 7.96, 33.15], [-7.37, 5.33, 31.42], [-8.75, 6.71, 31.4], [-4.31, 4.53, 30.56], [-5.74, 5.96, 30.52], [-7.65, 7.86, 28.71], [-6.21, 6.43, 28.68], [-6.84, 4.84, 27.88], [-0.96, 7.99, 27.84], [-7.37, 5.35, 26.07], [-8.76, 6.73, 26.02], [-4.38, 4.59, 25.21], [-5.74, 5.94, 25.18], [-3.74, 3.96, 44.48], [-2.45, 2.67, 44.65], [1.39, 5.61, 43.96], [2.77, 4.22, 43.89], [0.9, 6.09, 42.12], [-0.47, 7.46, 42.06], [-0.55, 0.77, 41.27], [-1.99, 2.21, 41.24], [-3.86, 4.08, 39.41], [-2.43, 2.65, 39.37], [1.41, 5.58, 38.54], [2.79, 4.2, 38.51], [0.91, 6.08, 36.78], [-0.47, 7.46, 36.75], [-0.55, 0.77, 35.91], [-1.98, 2.19, 35.87], [-3.86, 4.08, 34.06], [-2.43, 2.65, 34.02], [1.41, 5.58, 33.18], [2.79, 4.2, 33.15], [0.91, 6.08, 31.42], [-0.47, 7.46, 31.4], [-0.55, 0.77, 30.56], [-1.98, 2.19, 30.52], [-3.87, 4.09, 28.72], [-2.44, 2.66, 28.68], [1.44, 5.6, 27.87], [2.8, 4.21, 27.83], [0.92, 6.14, 26.05], [-0.47, 7.52, 26.03], [-0.55, 0.76, 25.22], [-1.9, 2.1, 25.14], [0.03, 0.19, 44.48], [-7.72, 12.46, 44.65], [-8.4, 10.88, 43.96], [-7.01, 9.49, 43.89], [-8.88, 11.36, 42.12], [3.3, 3.69, 42.06], [-5.82, 10.56, 41.27], [-7.26, 12.0, 41.24], [-0.1, 0.31, 39.41], [-7.7, 12.44, 39.37], [-8.37, 10.85, 38.54], [-7.0, 9.47, 38.51], [-8.88, 11.35, 36.78], [3.3, 3.7, 36.75], [-5.82, 10.55, 35.91], [-7.25, 11.98, 35.87], [-0.1, 0.31, 34.06], [-7.7, 12.44, 34.02], [-8.37, 10.85, 33.18], [-7.0, 9.47, 33.15], [-8.88, 11.35, 31.42], [3.3, 3.7, 31.4], [-5.82, 10.55, 30.56], [-7.25, 11.98, 30.52], [-0.1, 0.32, 28.71], [-7.71, 12.44, 28.67], [-8.35, 10.87, 27.86], [-7.0, 9.48, 27.82], [-8.84, 11.4, 26.01], [3.29, 3.74, 26.02], [-5.73, 10.47, 25.26], [-7.07, 11.79, 25.14]], "relaxed_positions_A": [[-6.77, 11.29, 6.55], [-9.03, 9.04, 6.56], [-9.03, 9.04, 9.69], [-6.77, 11.3, 9.68], [-6.78, 11.29, 12.9], [-9.03, 9.03, 12.9], [-9.03, 9.03, 16.09], [-6.78, 11.29, 16.09], [-6.82, 11.35, 19.33], [-8.95, 8.96, 19.31], [-8.98, 8.97, 22.46], [-6.96, 11.49, 22.62], [-2.26, 6.78, 6.55], [-4.51, 4.52, 6.56], [-4.51, 4.52, 9.69], [-2.26, 6.78, 9.68], [-2.26, 6.78, 12.9], [-4.52, 4.52, 12.9], [-4.52, 4.52, 16.09], [-2.26, 6.78, 16.09], [-2.3, 6.81, 19.23], [-4.5, 4.5, 19.19], [-4.46, 4.42, 22.46], [-2.28, 6.74, 22.16], [-6.77, 6.78, 6.55], [-4.51, 9.04, 6.56], [-4.51, 9.04, 9.69], [-6.77, 6.78, 9.68], [-6.78, 6.78, 12.9], [-4.52, 9.03, 12.9], [-4.52, 9.03, 16.09], [-6.78, 6.78, 16.09], [-6.72, 6.73, 19.35], [-4.59, 9.12, 19.45], [-4.59, 9.12, 22.73], [-6.56, 6.6, 22.89], [-11.29, 11.29, 6.55], [-13.55, 9.04, 6.56], [0.0, 0.0, 9.69], [2.26, 2.26, 9.68], [2.26, 2.26, 12.9], [0.0, 0.0, 12.9], [0.0, 0.0, 16.09], [2.26, 2.26, 16.09], [-11.27, 11.27, 19.27], [-0.04, 0.04, 19.24], [-0.09, 0.06, 22.59], [-11.18, 11.14, 22.25], [-2.26, 2.26, 6.55], [0.0, 4.52, 6.56], [0.0, 4.52, 9.69], [-2.26, 2.26, 9.68], [-2.26, 2.26, 12.9], [0.0, 4.52, 12.9], [0.0, 4.52, 16.09], [-2.26, 2.26, 16.09], [-2.26, 2.26, 19.26], [0.01, 4.51, 19.31], [0.0, 4.51, 22.39], [-2.26, 2.29, 22.74], [-5.24, 9.97, 44.49], [-3.95, 8.69, 44.67], [-4.63, 7.11, 43.98], [-3.24, 5.72, 43.9], [-5.11, 7.59, 42.13], [-6.48, 8.96, 42.07], [-2.06, 6.78, 41.29], [-3.49, 8.23, 41.25], [-5.36, 10.09, 39.43], [-3.93, 8.66, 39.39], [-4.61, 7.08, 38.55], [-3.23, 5.7, 38.52], [-5.11, 7.58, 36.79], [-6.49, 8.96, 36.77], [-2.05, 6.78, 35.93], [-3.48, 8.21, 35.89], [-5.36, 10.09, 34.08], [-3.93, 8.66, 34.04], [-4.61, 7.08, 33.2], [-3.23, 5.7, 33.17], [-5.11, 7.58, 31.44], [-6.49, 8.96, 31.41], [-2.05, 6.78, 30.58], [-3.48, 8.21, 30.54], [-5.36, 10.1, 28.71], [-3.93, 8.66, 28.67], [-4.63, 7.05, 27.88], [-3.25, 5.69, 27.84], [-5.14, 7.59, 26.06], [-6.52, 8.98, 26.03], [-2.06, 6.81, 25.42], [-3.34, 8.08, 25.62], [-1.48, 6.21, 44.49], [-0.19, 4.92, 44.67], [-0.87, 3.34, 43.98], [0.52, 1.95, 43.9], [-1.35, 3.82, 42.13], [-2.72, 5.19, 42.07], [1.71, 3.02, 41.29], [0.27, 4.46, 41.25], [-1.6, 6.33, 39.43], [-0.16, 4.9, 39.39], [-0.84, 3.32, 38.55], [0.54, 1.93, 38.52], [-1.35, 3.81, 36.79], [-2.72, 5.2, 36.77], [1.72, 3.02, 35.93], [0.29, 4.44, 35.89], [-1.6, 6.33, 34.08], [-0.16, 4.9, 34.04], [-0.84, 3.32, 33.2], [0.54, 1.93, 33.17], [-1.35, 3.81, 31.44], [-2.72, 5.2, 31.41], [1.72, 3.02, 30.58], [0.29, 4.44, 30.54], [-1.61, 6.34, 28.7], [-0.17, 4.89, 28.65], [-0.87, 3.29, 27.86], [0.52, 1.93, 27.83], [-1.41, 3.81, 26.04], [-2.79, 5.21, 26.01], [1.65, 3.09, 25.37], [0.37, 4.37, 25.65], [2.29, 2.44, 44.49], [-9.98, 10.19, 44.67], [-10.65, 8.61, 43.98], [-9.27, 7.22, 43.9], [-11.14, 9.09, 42.13], [1.05, 1.43, 42.07], [-8.08, 8.29, 41.29], [-9.52, 9.73, 41.25], [2.17, 2.56, 39.43], [-9.95, 10.17, 39.39], [-10.63, 8.59, 38.55], [-9.25, 7.2, 38.52], [-11.13, 9.08, 36.79], [1.04, 1.43, 36.77], [-8.07, 8.29, 35.93], [-9.5, 9.71, 35.89], [2.17, 2.56, 34.08], [-9.95, 10.17, 34.04], [-10.63, 8.59, 33.2], [-9.25, 7.2, 33.17], [-11.13, 9.08, 31.44], [1.04, 1.43, 31.41], [-8.07, 8.29, 30.58], [-9.5, 9.71, 30.54], [2.15, 2.58, 28.7], [-9.96, 10.17, 28.64], [-10.66, 8.56, 27.86], [-9.26, 7.22, 27.84], [-11.19, 9.05, 26.02], [0.99, 1.45, 26.0], [-8.15, 8.37, 25.29], [-9.44, 9.65, 25.61], [-7.5, 7.71, 44.49], [-6.21, 6.43, 44.67], [-6.89, 4.85, 43.98], [-0.98, 7.98, 43.9], [-7.37, 5.33, 42.13], [-8.74, 6.7, 42.07], [-4.31, 4.53, 41.29], [-5.75, 5.97, 41.25], [-7.62, 7.83, 39.43], [-6.19, 6.4, 39.39], [-6.86, 4.82, 38.55], [-0.97, 7.96, 38.52], [-7.37, 5.32, 36.79], [-8.74, 6.7, 36.77], [-4.3, 4.52, 35.93], [-5.74, 5.95, 35.89], [-7.62, 7.83, 34.08], [-6.19, 6.4, 34.04], [-6.86, 4.82, 33.2], [-0.97, 7.96, 33.17], [-7.37, 5.32, 31.44], [-8.74, 6.7, 31.41], [-4.3, 4.52, 30.58], [-5.74, 5.95, 30.54], [-7.64, 7.86, 28.72], [-6.21, 6.42, 28.7], [-6.84, 4.84, 27.89], [-0.96, 7.98, 27.85], [-7.38, 5.36, 26.09], [-8.76, 6.73, 26.03], [-4.38, 4.59, 25.21], [-5.74, 5.94, 25.18], [-3.73, 3.95, 44.49], [-2.45, 2.66, 44.67], [1.39, 5.6, 43.98], [2.78, 4.21, 43.9], [0.91, 6.08, 42.13], [-0.46, 7.45, 42.07], [-0.55, 0.76, 41.29], [-1.99, 2.2, 41.25], [-3.85, 4.07, 39.43], [-2.42, 2.64, 39.39], [1.42, 5.57, 38.55], [2.79, 4.19, 38.52], [0.91, 6.07, 36.79], [-0.46, 7.46, 36.77], [-0.54, 0.76, 35.93], [-1.97, 2.19, 35.89], [-3.85, 4.07, 34.08], [-2.42, 2.64, 34.04], [1.42, 5.57, 33.2], [2.79, 4.19, 33.17], [0.91, 6.07, 31.44], [-0.46, 7.46, 31.41], [-0.54, 0.76, 30.58], [-1.97, 2.19, 30.54], [-3.86, 4.08, 28.73], [-2.43, 2.65, 28.7], [1.44, 5.6, 27.88], [2.8, 4.21, 27.84], [0.92, 6.14, 26.07], [-0.48, 7.53, 26.03], [-0.55, 0.76, 25.23], [-1.91, 2.1, 25.15], [0.03, 0.18, 44.49], [-7.72, 12.45, 44.67], [-8.39, 10.87, 43.98], [-7.01, 9.48, 43.9], [-8.88, 11.35, 42.13], [3.3, 3.69, 42.07], [-5.82, 10.55, 41.29], [-7.26, 11.99, 41.25], [-0.09, 0.31, 39.43], [-7.69, 12.43, 39.39], [-8.37, 10.84, 38.55], [-6.99, 9.46, 38.52], [-8.87, 11.34, 36.79], [3.3, 3.69, 36.77], [-5.81, 10.54, 35.93], [-7.24, 11.97, 35.89], [-0.09, 0.31, 34.08], [-7.69, 12.43, 34.04], [-8.37, 10.84, 33.2], [-6.99, 9.46, 33.17], [-8.87, 11.34, 31.44], [3.3, 3.69, 31.41], [-5.81, 10.54, 30.58], [-7.24, 11.97, 30.54], [-0.1, 0.32, 28.72], [-7.7, 12.43, 28.69], [-8.35, 10.87, 27.87], [-7.0, 9.48, 27.84], [-8.84, 11.4, 26.03], [3.28, 3.74, 26.02], [-5.73, 10.47, 25.28], [-7.08, 11.79, 25.14]], "largest_force_eV_per_A": 0.071}, "run_times": ["structure search with the learned potential PET-MAD and D3 (252 atoms): 664 s on 16 vCPUs (AMD EPYC).", "r²SCAN+rVV10 potentials and edges of a bulk crystal in our DFT code, 2 runs (2 to 8 atoms): 5 s each on 16 vCPUs (AMD EPYC).", "HSE06 band edges of a bulk crystal in our DFT code, 2 runs (2 to 8 atoms): 7 to 8 s each on 16 vCPUs (AMD EPYC).", "r²SCAN+rVV10 relaxation of a slab in our DFT code, 3 runs (60 to 252 atoms): 61 to 1,627 s each on 16 vCPUs (Intel Xeon).", "r²SCAN+rVV10 single point of a slab in our DFT code, 3 runs (60 to 252 atoms): 105 to 344 s each on 16 vCPUs (AMD EPYC, Intel Xeon)."]}